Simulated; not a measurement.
{"property": "how strain changes a point defect's energies", "host": "α-quartz", "formula": "SiO2", "defect": "Ge on a site of Si paired with an interstitial Li", "symbol": "Ge_Si–Li_i", "method": "Plane-wave PAW DFT, in a supercell of 144 sites with one k-point away from Γ, Gaussian smearing of 0.01 eV and no symmetry, at 0 K and without vibrations, dispersion or spin–orbit coupling. Each charge starts from its own lowest site, structure and spin, which a search of many sites, rebonded shapes and random moves had found in r²SCAN and HSE06, without strain and with an older build. HSE06 relaxed the atoms to 0.005 eV/Å without strain, and to 0.01 at each strain of the series. DD-r²SCAN and r²SCAN each moved the atoms again, without strain. Each method has its own lattice and elastic constants, and its cutoff's middle is 510 eV in HSE06, 570 eV in DD-r²SCAN and 570 eV in r²SCAN. DD-r²SCAN is a dielectric-dependent global hybrid on r²SCAN, whose 41.7% of exact exchange is the inverse of r²SCAN's optical permittivity. G₀W₀ gives only the slope of the host's gap, on r²SCAN's orbitals and lattice and among 4×4×2 k-points, and warned that its gap or screening isn't converged. Each relaxed cell was searched for lower electronic states. A strained one starts from the unstrained structure and magnetic order, so another form may come lower under strain. Dipoles come from the stress less the perfect supercell's, averaged over the defect's own symmetry. Charged formation energies have Kumagai and Oba's correction, with r²SCAN's static permittivity and its slope in the strain. Their dipoles take the band edge's own slope, in place of the program's estimated offset.", "known_error": "Against measurements, and as a share of their mean size, HSE06 missed the volumes of 12 dopants in Si, Ge, GaAs and diamond by 20% on average, the pressure shifts of 16 levels in Si, Ge, GaAs and InP by 19%, and the traceless dipoles of 6 defects in Si and diamond by 26%, with every clear sign right. Most of those levels' shifts are largely the band's own. No other host was checked, and so no oxide or nitride.", "definitions": "Strain and stress are positive in tension. The conventional cell's a lies along x and its b in the plane of x and y, and tensors are listed as xx, yy, zz, yz, xz and xy. The elastic dipole is minus the formation energy's slope in the strain, with the atoms' chemical potentials fixed. The relaxation volume is that energy's slope in the pressure, where 1 Å³ is 6.24 meV/GPa. It's the crystal's change of volume at a fixed number of sites. An atom's listed neighbours are only its nearest, and may leave out bonds that are over about a tenth longer. A charged defect's values depend on where its electrons go, and have the Fermi level tied to the valence band's top unless they name the conduction band. Where a strain splits either edge, dipoles and slopes take its mean, while the series takes the highest valence state and the lowest conduction one. Under biaxial strain the crystal is a film on the named plane with a free face, and under uniaxial stress a bar along the named direction with free sides, both by linear elasticity. Slopes are for the printed orientation under each equivalent plane or direction. The series takes at each sign the one that lowers the energy most, as if the defect could turn. Each charge is oriented and turned by itself, so the difference of two charges' printed slopes needn't be a level's. The values hold only for the printed form and its copies under the host's symmetry. Any form on an unlike site or along an unlike bond wasn't strained, though it can lie close in energy and have slopes of the other sign.", "notes": ["In this host relaxation volumes, and the slopes that follow from them, can depend on the supercell's size. In r²SCAN a larger supercell changed 5 of 14 tested states' relaxation volumes in this host by 12 to 26%.", "A charged state's volume from the pressure series' energies is rough in this host. A level that involves a strongly relaxed state can depend on the cell. "], "host_crystal": {"space_group": "P3_221", "a_b_c_Å": {"HSE06": [4.982, 4.982, 5.467], "DD-r²SCAN": [4.904, 4.904, 5.392], "r²SCAN": [4.919, 4.919, 5.416]}, "volume_per_atom_Å3": {"HSE06": 13.06, "DD-r²SCAN": 12.48, "r²SCAN": 12.61}, "bulk_modulus_GPa": {"HSE06": 32, "DD-r²SCAN": 36, "r²SCAN": 38}, "elastic_constants_in_HSE06_GPa": {"C11": 87, "C12": -3, "C13": 7, "C14": 20, "C24": -20, "C33": 94, "C44": 55, "C56": 20, "C66": 45}, "band_gap_eV": {"HSE06": 7.7, "DD-r²SCAN": 10.63, "r²SCAN": 6.61}, "gap_under_pressure_meV_per_GPa": {"HSE06": 105.0, "DD-r²SCAN": 129.0, "r²SCAN": 93.1, "G₀W₀": 77.2}, "dipole_to_add_per_unit_charge_for_the_conduction_band_in_HSE06_eV": [3.5, 3.5, 3.0, 0.0, 0.0, 0.0]}, "states": [{"charge": 1, "net_spin_μB": 0, "structure_in_HSE06": {"point_group_within_0.1_Å": "1", "in_words": "One Ge has 4 O at 1.71 to 1.77 Å, and lies on a site of Si, which in the perfect crystal has 4 neighbours at a mean 1.61 Å. One Li lies between the sites, with 4 O at 1.93 to 1.98 Å and 2 Si at 2.57 to 2.60 Å.", "nearest_atoms_Å": ["Ge 0.74 -1.20 -0.91", "Li -0.68 1.11 0.98", "O 0.20 -2.66 -0.20", "O 2.32 -1.44 -1.54", "O -0.35 -0.61 -2.10", "O 0.80 0.06 0.32", "O -2.19 1.80 -0.09", "O 0.83 2.14 1.65", "O -2.21 0.36 1.95", "Si -3.27 1.08 0.92", "Si 1.90 1.10 0.96"]}, "Bader_charges_and_volumes_in_HSE06": "Ge +2.65 e and 7.4 Å³; Li +0.90 e and 3.2 Å³; the perfect host's O -1.68 e and 18.2 Å³; the perfect host's Si +3.35 e and 2.7 Å³", "elastic_dipole_eV": {"HSE06": [2.6, 0.2, 0.3, 0.9, 0.2, 0.8], "DD-r²SCAN": [2.8, 0.6, 0.8, 0.8, 0.2, 0.9], "r²SCAN": [2.8, 0.9, 1.2, 0.6, 0.3, 0.8]}, "relaxation_volume_Å3": {"HSE06": 5.5, "DD-r²SCAN": 6.5, "r²SCAN": 7.0}, "relaxation_volume_with_the_Fermi_level_at_the_conduction_band_Å3": {"HSE06": 22.3, "DD-r²SCAN": 27.2, "r²SCAN": 21.9}, "slopes_of_the_formation_energy": {"meV_per_%_of_biaxial_strain": {"(0 0 1)": {"HSE06": -28, "DD-r²SCAN": -33, "r²SCAN": -34}}, "meV_per_%_of_strain_under_uniaxial_stress": {"[1 0 0]": {"HSE06": -22, "DD-r²SCAN": -23, "r²SCAN": -23}, "[1 1 0]": {"HSE06": -16, "DD-r²SCAN": -17, "r²SCAN": -17}, "[0 1 0]": {"HSE06": -2, "DD-r²SCAN": -2, "r²SCAN": -3}}}}, {"charge": -1, "net_spin_μB": 0, "structure_in_HSE06": {"point_group_within_0.1_Å": "1", "in_words": "One Li lies between the sites, with 1 O at 1.72 Å and 2 O at 1.89 to 1.95 Å. One Ge lies between the sites, with 3 O at 1.85 to 1.93 Å. One O has 1 Si at 1.58 Å, 1 Ge at 1.87 Å and 1 Li at 1.95 Å, and lies 0.42 Å from a site of O, which in the perfect crystal has 2 neighbours at a mean 1.61 Å. A site of Si, which in the perfect crystal has 4 neighbours at a mean 1.61 Å, is empty, with 3 O at 1.59 to 1.73 Å from its middle. A site of O, which in the perfect crystal has 2 neighbours at a mean 1.61 Å, is empty, with 1 Si at 1.67 Å from its middle. In all, the count of empty sites is 2, and that of guests and atoms off their own sites 4. The host's other largest moves are O by 0.38 Å, O by 0.37 Å, O by 0.34 Å and O by 0.32 Å.", "nearest_atoms_Å": ["Li 0.46 -0.76 0.55", "O -0.07 1.09 0.82", "Ge -1.87 0.69 0.45", "O 1.33 -0.79 -0.93", "Si 2.01 0.04 -2.04", "Si 0.61 2.26 1.64", "O -1.39 -1.17 0.67", "O -1.75 0.59 -1.39", "O 1.62 3.09 0.69", "O 2.15 -0.82 -3.43", "O -3.25 -1.08 2.54"]}, "Bader_charges_and_volumes_in_HSE06": "Li +0.90 e and 3.2 Å³; Ge +1.40 e and 16.2 Å³; O -1.57 e and 16.7 Å³", "elastic_dipole_eV": {"HSE06": [12.0, 4.0, 4.3, 2.7, -4.6, 2.2], "DD-r²SCAN": [13.1, 6.3, 5.4, 2.6, -4.1, 2.4], "r²SCAN": [13.0, 6.9, 5.8, 1.9, -3.2, 2.4]}, "relaxation_volume_Å3": {"HSE06": 34.7, "DD-r²SCAN": 37.8, "r²SCAN": 37.1}, "relaxation_volume_with_the_Fermi_level_at_the_conduction_band_Å3": {"HSE06": 17.9, "DD-r²SCAN": 17.1, "r²SCAN": 22.2}, "slopes_of_the_formation_energy": {"meV_per_%_of_biaxial_strain": {"(0 0 1)": {"HSE06": -153, "DD-r²SCAN": -186, "r²SCAN": -186}}, "meV_per_%_of_strain_under_uniaxial_stress": {"[1 0 0]": {"HSE06": -105, "DD-r²SCAN": -107, "r²SCAN": -106}, "[1 1 0]": {"HSE06": -92, "DD-r²SCAN": -104, "r²SCAN": -97}, "[0 1 0]": {"HSE06": -23, "DD-r²SCAN": -27, "r²SCAN": -29}}}}], "levels": [{"transition": "(+1/-1)", "above_the_valence_band_eV": {"HSE06": 5.24, "DD-r²SCAN": 7.24, "r²SCAN": 4.39}, "growth_of_its_distance_from_the_valence_band_meV_per_GPa": {"HSE06": 91, "DD-r²SCAN": 98, "r²SCAN": 94}, "growth_of_its_distance_from_the_conduction_band_meV_per_GPa": {"HSE06": 14, "DD-r²SCAN": 31, "r²SCAN": -1}}], "agreement_of_the_methods": "Each of the defect's volumes and slopes has 3 methods. Of the 13 that aren't close to zero, they differ on the sign of 1 (the shift of (+1/-1) from the conduction band), and their range is a median 18% of the largest size. They agree on the order of the charges' volumes.", "series_in_HSE06": {"hydrostatic_pressure": {"volume_change_%": [-1.5, 0.0, 1.5], "pressure_GPa": [0.52, 0.0, -0.45], "band_gap_eV": [7.754, 7.702, 7.649], "charge_+1": {"change_in_formation_energy_meV": [18, 0, -11], "the_same_at_the_conduction_band_meV": [70, 0, -64], "mean_distance_from_Ge_to_its_4_nearest_O_Å": [1.727, 1.727, 1.727], "mean_distance_from_Li_to_its_4_nearest_O_Å": [1.951, 1.953, 1.957]}, "charge_-1": {"change_in_formation_energy_meV": [110, 0, -101], "mean_distance_from_Li_to_its_2_nearest_O_Å": [1.806, 1.804, 1.802], "mean_distance_from_Ge_to_its_3_nearest_O_Å": [1.883, 1.885, 1.886]}, "(+1/-1)_above_the_valence_band_eV": [5.287, 5.195]}, "biaxial_strain_on_(0 0 1)": {"strain_%": [-2.0, -1.0, 0.0, 1.0, 2.0], "stress_GPa": [-1.82, -0.88, 0.0, 0.78, 1.53], "volume_change_per_unit_strain": 1.85, "band_gap_eV": [7.834, 7.768, 7.702, 7.633, 7.55], "rise_of_the_valence_top_beyond_its_mean_slope_meV": [-1, -1, 0, 4, 21], "charge_+1": {"change_in_formation_energy_meV": [61, 29, 0, -22, -26], "the_same_at_the_conduction_band_meV": [193, 95, 0, -91, -178], "mean_distance_from_Ge_to_its_4_nearest_O_Å": [1.726, 1.727, 1.727, 1.727, 1.727], "mean_distance_from_Li_to_its_4_nearest_O_Å": [1.941, 1.947, 1.953, 1.959, 1.964]}, "charge_-1": {"change_in_formation_energy_meV": [338, 162, 0, -147, -282], "mean_distance_from_Li_to_its_2_nearest_O_Å": [1.805, 1.805, 1.804, 1.802, 1.795], "mean_distance_from_Ge_to_its_3_nearest_O_Å": [1.881, 1.883, 1.885, 1.886, 1.888]}}, "uniaxial_stress_along_[1 0 0]_unless_another_is_named": {"strain_%": [-1.0, 0.0, 1.0], "stress_GPa": [-0.8, 0.0, 0.8], "volume_change_per_unit_strain": 0.89, "band_gap_eV": [7.733, 7.702, 7.657], "rise_of_the_valence_top_beyond_its_mean_slope_meV": [0, 0, 13], "charge_+1": {"direction": ["[0 1 0]", null, "[1 0 0]"], "change_in_formation_energy_meV": [2, 0, -9], "the_same_at_the_conduction_band_meV": [33, 0, -55], "mean_distance_from_Ge_to_its_4_nearest_O_Å": [1.727, 1.727, 1.727], "mean_distance_from_Li_to_its_4_nearest_O_Å": [1.953, 1.953, 1.959]}, "charge_-1": {"direction": ["[0 1 0]", null, "[1 0 0]"], "change_in_formation_energy_meV": [28, 0, -121], "mean_distance_from_Li_to_its_2_nearest_O_Å": [1.807, 1.804, 1.806], "mean_distance_from_Ge_to_its_3_nearest_O_Å": [1.884, 1.885, 1.886]}}}, "run_times": ["HSE06 relaxation and search for lower states of the perfect supercell, in the DFT code (144 atoms): 24 s on one H200.", "HSE06 relaxation and search for lower states, in the DFT code, 2 runs (145 atoms): 26 to 32 s each on one H100.", "HSE06 relaxations and searches for lower states under strain of the perfect supercell, in the DFT code (144 atoms): 37 s on one H100.", "HSE06 relaxations and searches for lower states under strain of the perfect supercell, in the DFT code, 3 runs (144 atoms): 38 to 68 s each on one H200.", "HSE06 relaxations and searches for lower states under strain, in the DFT code, 2 runs (145 atoms): 165 to 213 s each on one H100.", "DD-r²SCAN relaxation and search for lower states of the perfect supercell, in the DFT code (144 atoms): 47 s on one H200.", "DD-r²SCAN relaxation and search for lower states, in the DFT code, 2 runs (145 atoms): 40 to 48 s each on one H100.", "r²SCAN relaxation and search for lower states of the perfect supercell, in the DFT code (144 atoms): 97 s on 8 vCPUs (AMD EPYC).", "r²SCAN relaxation and search for lower states, in the DFT code, 2 runs (145 atoms): 138 to 179 s each on 8 vCPUs (AMD EPYC 9755)."]}